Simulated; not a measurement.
{"film": "amorphous In–Ga oxide (In:Ga = 3:1)", "defect": "an oxygen vacancy", "series": "Oxygen vacancies in amorphous In–Ga oxide (In:Ga = 3:1), from site to site", "method": "Plane-wave PAW DFT in our DFT code, at the one k-point (¼, ¼, ¼) and at the film's own fixed lattice. r²SCAN found the structures, with the middle of a smooth cutoff at 330 eV in the searches and then at 540 eV. HSE06, DD-PBE0 and HISS are single points at those structures, at 510 eV. DD-PBE0 has 1/ε∞ = 0.255 of exact exchange, by the film's calculated ε∞, and HISS is a double range-separated hybrid. An even number of electrons was relaxed without spin, and then tested for a lower magnetic state in r²SCAN, but in the hybrids only at saddles with a narrow gap. \"HSE06, relaxed\" is no single point, but has each structure converged again in HSE06. At each charge DFT relaxed starting structures about the site, and for a full shell that stayed there a learned potential proposed more. The lowest form at the site was taken, which needn't be the lowest in the cell. Where hops were searched, it then settled, step by step, into any lower minimum that it reaches with its electrons kept, either over less than 0.2 eV or, if that minimum is no hop away, by a way no higher than its lowest hop. Values are for the settled form unless they say otherwise. A vacancy lies at that O site of the perfect film which is left over when all O are matched to those by the least movement, so it can move while trapped electrons stay on some of the same metals. An ionised one often settles at another site, and its main level then includes that move. Annealing, which wasn't done, would let an ionised one find lower sites and the glass close up further about it, and so raise its levels. A hop moves an O or H by over 1.5 Å to another site, or changes what an H is bonded to. It keeps any trapped electrons at every minimum and saddle on its way, and in r²SCAN has a barrier back of at least 0.15 eV. Its barrier is r²SCAN's highest saddle over the start, with no zero-point energy or correction for images. Where it has several, those within 0.1 eV of that one were tested too, and some lower ones, as where its prefactor is large. Its rate adds the waiting time over any of them that lengthens the wait by a quarter or more in some method. An untested one may still be the slowest. A rate is along that one way, and counts no time in any minimum but the start. A hop's end may fall further. A single hop may be undone, so these aren't the activation energies of diffusion. Climbing-image nudged elastic bands (NEBs) ran towards the likeliest neighbouring minima. A saddle was sought at each hump, and any that converged was relaxed down both sides, until saddles, or NEBs with no hump, joined the two ends, or a few rounds had run. The lowest hops found are given, with each sort of end in turn. Rates are from harmonic transition-state theory with quantum modes and no thermal expansion, times Skodje and Truhlar's tunnelling factor for a parabolic barrier. A prefactor is one saddle's rate divided by exp(−barrier/kT), so it includes the zero-point energy, which the barrier leaves out. Every method's rate has r²SCAN's prefactor, in which any other mode within 15 cm⁻¹ of zero counts as 15. The modes are the whole cell's, at the lower cutoff. Structures and charges are r²SCAN's. In, Ga and Zn count as bonded to O within 2.65, 2.35 and 2.5 Å, and to H within 2.45, 2.2 and 2.25. A bond to O is broken or made if it passes that by 0.15 Å on both sides. Coordinates are in Å from the O, the vacant site, the H or the middle of two H.", "film's_making": "The film is modelled by 8 cubic, periodic and stoichiometric cells of 180 atoms, with no surface and no hydrogen of their own. A learned potential cooled each from a melt, at 10 K/ps from 1,900 to 700 K, at no pressure. r²SCAN relaxed the cells to zero pressure, though a cube keeps a shear stress of about 1 GPa, and aged them: it put a vacancy (neutral, and +2) or a proton at each O, or a hydride beside each metal atom, relaxed, undid that and relaxed again, and kept any form that was over 0.04 eV lower with no O–O or metal–metal bond. A wider search can still find lower ones. A sputtered or ALD film isn't made so, and its structure may differ.", "known_errors": "At 34 sites r²SCAN's search was repeated with twice the effort and another seed. Of their 50 lowest barriers, 37 stayed within 0.05 eV. The rest moved by a median of 24%, and three several-fold, mostly as the defect began in another form. At the full cutoff and with opposite finite differences, 12 hops' r²SCAN prefactors moved by 0.08 of a decade (root mean square; 20%), but the harmonic approximation itself wasn't tested. Converged again in cells eight times as large, in r²SCAN at the lower cutoff, 61 barriers moved by 0.10 eV (root mean square; 12% of their mean), and most where the defect rearranges the film widely. Nine more had saddles whose filled level lay over r²SCAN's conduction edge or within 0.3 eV of it, and at least four of those ionised. Even with their electrons kept at the defect, the nine fell by 25% on average (17% in HSE06 at those structures), and two by over 75%. At the same structures, 31 r²SCAN barriers differed in VASP by 0.05 eV (root mean square; 6%). Against the RPA at the same structures, 36 barriers of defects with H were on average 12% lower in r²SCAN, and 7 to 8% in HSE06 and DD-PBE0, while HISS's scattered by 12%. For 24 of bare vacancies, the root mean square difference was 5% in HSE06 and DD-PBE0, 10% in r²SCAN and 14% in HISS. ", "lab_check": "We found no measured barrier or rate that is known to be this defect's, so these values are unchecked. Models of films' anneals and transistors' drift that were built on like calculations have missed their tests against measurements.", "cell": {"atoms": "In54 Ga18 O108", "side_Å": 13.21, "film's_density_g/cm³": 6.51}, "site": "cell 5, site 78 (In3Ga), an O that was chosen at random, apart from its cell's others", "charges": [{"charge": "+2", "start": {"vacant_O_site_in_the_perfect_film": {"its_metals_(and_how_many_O_each_has)": "Ga at 2.01 Å (6 O), In at 2.07 Å (6 O), In at 2.08 Å (5 O), In at 2.28 Å (5 O)", "Bader_charge_e": -1.28, "electron's_potential_energy_over_the_mean_at_O_eV": -0.27}}, "search": "12 relaxations at neighbouring places, 17 NEBs and 20 saddles, after pooling with another search in this cell", "hops": [{"hop": "the vacancy moves", "saddles_on_the_way": 3, "film's_change": {"furthest_move": "O by 2.15 Å", "move_over_0.5_Å": "10 O, 2 Ga and 1 In", "bonds_broken": "6 In–O and 4 Ga–O", "bonds_made": "7 In–O and 3 Ga–O"}, "saddle": {"its_unstable_mode_moves_most": "O", "moving_O's_metals": "Ga at 1.81 Å (4 O), In at 2.26 Å (6 O)", "atoms_within_3.5_Å_of_the_moving_O_xyz": "O 0.00 0.00 0.00; Ga 1.51 0.84 -0.54; In -1.01 -1.55 -1.29; In -1.29 1.42 -1.85; In -0.24 0.90 2.53; O -2.59 -0.22 -0.81; O 0.65 2.15 -1.57; O 2.41 -0.98 0.97; O -1.42 2.20 1.51; O -0.54 -2.31 1.93; O -0.51 -0.13 -3.09; Ga 1.30 -2.08 1.98; O 2.74 -0.14 -1.67; O 2.69 1.83 0.47; O 0.64 -2.70 -1.93; O -2.84 -0.20 2.02", "imaginary_wavenumber_cm⁻¹": 82}, "end": {"metals_about_the_emptied_site": "InGa2"}, "end_over_the_start_eV": {"r²SCAN": -0.33, "HSE06": -0.25, "DD-PBE0": -0.25, "HISS": -0.16}, "barrier_eV": {"r²SCAN": 0.5, "HSE06": 0.69, "DD-PBE0": 0.7, "HISS": 0.94, "HSE06, relaxed": 0.68}, "barrier's_range_across_methods": {"eV": 0.43, "percent_of_their_mean": 62}, "zero-point_change_eV": -0.07, "other_saddles_that_slow_it": [{"over_r²SCAN's_highest_eV": {"r²SCAN": -0.1, "HSE06": -0.17, "DD-PBE0": -0.17, "HISS": -0.26}, "imaginary_wavenumber_cm⁻¹": 52, "zero-point_change_eV": -0.04, "prefactor_THz": {"100 °C": 13.0, "250 °C": 11.0, "400 °C": 10.0}}], "rates": {"100 °C": {"prefactor_THz": 99.0, "log10_of_the_rate_per_second": {"r²SCAN": 7.1, "HSE06": 4.7, "DD-PBE0": 4.6, "HISS": 1.4, "HSE06, relaxed": 4.8}, "range_in_decades": 5.7}, "250 °C": {"prefactor_THz": 74.0, "log10_of_the_rate_per_second": {"r²SCAN": 8.8, "HSE06": 7.2, "DD-PBE0": 7.1, "HISS": 4.9, "HSE06, relaxed": 7.3}, "range_in_decades": 3.9}, "400 °C": {"prefactor_THz": 66.0, "log10_of_the_rate_per_second": {"r²SCAN": 9.7, "HSE06": 8.6, "DD-PBE0": 8.5, "HISS": 6.8, "HSE06, relaxed": 8.6}, "range_in_decades": 2.9}}, "notes": ["At the end, relaxing in HSE06 led to another structure, with a move of 0.8 Å, so that has no value.", "Its rates count the other saddle given too, while the barrier and the prefactor beside them are those of r²SCAN's highest alone. A height over it is from single points at both saddles, as the search left them, with spin tested only at a narrow gap. Relaxed HSE06 takes HSE06's."]}, {"hop": "the vacancy moves", "saddles_on_the_way": 3, "film's_change": {"furthest_move": "O by 2.53 Å", "move_over_0.5_Å": "9 O and 3 In", "bonds_broken": "9 In–O and 1 Ga–O", "bonds_made": "9 In–O and 1 Ga–O"}, "saddle": {"its_unstable_mode_moves_most": "O", "moving_O's_metals": "In at 2.02 Å (4 O), In at 2.19 Å (5 O), In at 2.24 Å (6 O)", "atoms_within_3.5_Å_of_the_moving_O_xyz": "O 0.00 0.00 0.00; In -0.28 -1.77 -0.93; In -1.23 0.81 1.62; In 1.75 1.36 0.35; O 0.65 1.53 2.07; O -2.66 0.77 0.12; O 2.64 0.20 -1.05; In -1.83 1.65 -1.52; In 1.94 -1.62 2.38", "imaginary_wavenumber_cm⁻¹": 108}, "end": {"metals_about_the_emptied_site": "In3"}, "end_over_the_start_eV": {"r²SCAN": -0.35, "HSE06": -0.38, "DD-PBE0": -0.38, "HISS": -0.41, "HSE06, relaxed": -0.39}, "barrier_eV": {"r²SCAN": 0.62, "HSE06": 0.56, "DD-PBE0": 0.57, "HISS": 0.54, "HSE06, relaxed": 0.55}, "barrier's_range_across_methods": {"eV": 0.08, "percent_of_their_mean": 13}, "zero-point_change_eV": 0.02, "other_saddles_that_slow_it": [{"over_r²SCAN's_highest_eV": {"r²SCAN": -0.09, "HSE06": 0.04, "DD-PBE0": 0.04, "HISS": 0.19}, "imaginary_wavenumber_cm⁻¹": 105, "zero-point_change_eV": -0.02, "prefactor_THz": {"100 °C": 28.0, "250 °C": 27.0, "400 °C": 27.0}}], "rates": {"100 °C": {"prefactor_THz": 8.4, "log10_of_the_rate_per_second": {"r²SCAN": 4.6, "HSE06": 5.0, "DD-PBE0": 5.0, "HISS": 3.6, "HSE06, relaxed": 5.2}, "range_in_decades": 1.7}, "250 °C": {"prefactor_THz": 9.9, "log10_of_the_rate_per_second": {"r²SCAN": 7.0, "HSE06": 7.3, "DD-PBE0": 7.3, "HISS": 6.4, "HSE06, relaxed": 7.5}, "range_in_decades": 1.1}, "400 °C": {"prefactor_THz": 11.0, "log10_of_the_rate_per_second": {"r²SCAN": 8.4, "HSE06": 8.6, "DD-PBE0": 8.5, "HISS": 7.9, "HSE06, relaxed": 8.7}, "range_in_decades": 0.8}}, "notes": ["Its rates count the other saddle given too, while the barrier and the prefactor beside them are those of r²SCAN's highest alone. A height over it is from single points at both saddles, as the search left them, with spin tested only at a narrow gap. Relaxed HSE06 takes HSE06's."]}, {"hop": "the vacancy moves", "saddles_on_the_way": 2, "film's_change": {"furthest_move": "O by 2.02 Å", "move_over_0.5_Å": "10 O and 3 In", "bonds_broken": "11 In–O", "bonds_made": "9 In–O"}, "saddle": {"its_unstable_mode_moves_most": "O", "moving_O's_metals": "Ga at 1.86 Å (5 O), In at 2.20 Å (5 O), In at 2.47 Å (6 O)", "atoms_within_3.5_Å_of_the_moving_O_xyz": "O 0.00 0.00 0.00; Ga 1.04 -0.39 1.49; In -2.16 0.36 -0.15; In 1.07 -1.79 -1.34; In 1.13 2.53 0.07; O 2.63 -0.91 -0.02; O -1.85 -0.07 -2.14; O 1.95 1.20 1.82; O -0.16 -0.98 2.83; O -2.75 -1.36 0.88; O 1.85 -0.25 -2.63; O 0.35 -3.25 0.07; In -1.63 -2.87 0.15; O 0.76 2.45 -2.10; O -2.62 2.06 0.97", "imaginary_wavenumber_cm⁻¹": 125}, "end": {"metals_about_the_emptied_site": "In2Ga"}, "end_over_the_start_eV": {"r²SCAN": -0.1, "HSE06": -0.1, "DD-PBE0": -0.1, "HISS": -0.14}, "barrier_eV": {"r²SCAN": 0.81, "HSE06": 0.9, "DD-PBE0": 0.9, "HISS": 1.01, "HSE06, relaxed": 0.85}, "barrier's_range_across_methods": {"eV": 0.2, "percent_of_their_mean": 23}, "zero-point_change_eV": -0.03, "rates": {"100 °C": {"prefactor_THz": 150.0, "log10_of_the_rate_per_second": {"r²SCAN": 3.3, "HSE06": 2.1, "DD-PBE0": 2.1, "HISS": 0.5, "HSE06, relaxed": 2.8}, "range_in_decades": 2.8}, "250 °C": {"prefactor_THz": 150.0, "log10_of_the_rate_per_second": {"r²SCAN": 6.4, "HSE06": 5.5, "DD-PBE0": 5.5, "HISS": 4.4, "HSE06, relaxed": 6.0}, "range_in_decades": 2.0}, "400 °C": {"prefactor_THz": 140.0, "log10_of_the_rate_per_second": {"r²SCAN": 8.1, "HSE06": 7.4, "DD-PBE0": 7.4, "HISS": 6.6, "HSE06, relaxed": 7.8}, "range_in_decades": 1.5}}, "notes": ["At the end, relaxing in HSE06 led to another structure, with a move of 0.8 Å, so that has no value."]}, {"hop": "the vacancy moves", "saddles_on_the_way": 2, "film's_change": {"furthest_move": "O by 2.43 Å", "move_over_0.5_Å": "10 O and 3 In", "bonds_broken": "9 In–O", "bonds_made": "8 In–O"}, "saddle": {"its_unstable_mode_moves_most": "O", "moving_O's_metals": "In at 2.01 Å (5 O), In at 2.02 Å (5 O)", "atoms_within_3.5_Å_of_the_moving_O_xyz": "O 0.00 0.00 0.00; In -0.16 -1.83 -0.82; In -0.53 1.67 -1.00; Ga 2.30 0.89 0.72; O 1.50 2.13 -0.42; O 1.59 0.06 2.20; O -1.70 -1.49 -2.11; O 1.80 -2.48 -0.58; O -0.04 1.16 -2.98; O -1.10 -3.09 0.60; O -2.01 -0.03 2.73; O -1.24 3.15 0.34; In -2.43 1.79 1.63; In 2.64 -1.09 -1.95; In -2.34 -1.85 1.81", "imaginary_wavenumber_cm⁻¹": 112}, "end": {"metals_about_the_emptied_site": "In4"}, "end_over_the_start_eV": {"r²SCAN": 0.19, "HSE06": 0.13, "DD-PBE0": 0.13, "HISS": 0.11, "HSE06, relaxed": 0.11}, "barrier_eV": {"r²SCAN": 0.89, "HSE06": 0.83, "DD-PBE0": 0.83, "HISS": 0.8, "HSE06, relaxed": 0.79}, "barrier's_range_across_methods": {"eV": 0.1, "percent_of_their_mean": 12}, "zero-point_change_eV": 0.03, "rates": {"100 °C": {"prefactor_THz": 2.4, "log10_of_the_rate_per_second": {"r²SCAN": 0.3, "HSE06": 1.2, "DD-PBE0": 1.2, "HISS": 1.6, "HSE06, relaxed": 1.7}, "range_in_decades": 1.4}, "250 °C": {"prefactor_THz": 3.0, "log10_of_the_rate_per_second": {"r²SCAN": 3.9, "HSE06": 4.5, "DD-PBE0": 4.5, "HISS": 4.7, "HSE06, relaxed": 4.8}, "range_in_decades": 1.0}, "400 °C": {"prefactor_THz": 3.2, "log10_of_the_rate_per_second": {"r²SCAN": 5.8, "HSE06": 6.3, "DD-PBE0": 6.3, "HISS": 6.5, "HSE06, relaxed": 6.6}, "range_in_decades": 0.7}}}]}, {"charge": "0", "start": {"vacant_O_site_in_the_perfect_film": {"its_metals_(and_how_many_O_each_has)": "Ga at 2.01 Å (6 O), In at 2.07 Å (6 O), In at 2.08 Å (5 O), In at 2.28 Å (5 O)", "Bader_charge_e": -1.28, "electron's_potential_energy_over_the_mean_at_O_eV": -0.27}, "trapped_electrons": {"of_the_highest_filled_level": "In with 4 O has 16% (and gains 0.52 e), In with 5 O has 13% (and gains 0.43 e)", "closest_of_those_metals": "In–In at 2.87 Å, against 3.20 in the perfect film"}}, "search": "13 relaxations at neighbouring places, 11 NEBs and 14 saddles", "ionising": "It can give electrons to the conduction band. In r²SCAN the lowest such way found has its top 0.19 eV over the start. That is only an upper bound, and has no rate, since the band lies well over its true edge at this k-point.", "hops": "None with a converged saddle and its electrons trapped all the way was found within about 3.5 eV, which doesn't show that there is none."}], "note_on_the_runs": "A run of rough relaxations has up to four, with the time of all and the steps of the longest.", "run_times": ["rough r²SCAN relaxations of a search, in our DFT code, 7 runs (179 atoms): 60 to 653 s each on 8 vCPUs (AMD EPYC).", "rough r²SCAN bands, with their saddles and descents, in our DFT code, 28 runs (179 atoms): 306 to 2,382 s each on 8 vCPUs (AMD EPYC).", "a rough r²SCAN saddle and its descents, in our DFT code, 3 runs (179 atoms): 228 to 471 s each on 4 vCPUs (AMD EPYC, AMD EPYC 9755).", "r²SCAN saddle search and single point, in our DFT code, 5 runs (179 atoms): 218 to 502 s each on 8 vCPUs (AMD EPYC, AMD EPYC 9755).", "single points in HSE06, DD-PBE0, HISS, with the search for lower states, in our DFT code, 2 runs (179 atoms): 40 to 47 s each on one H100.", "HSE06 saddle search and single point, in our DFT code (179 atoms): 41 s on one H100.", "r²SCAN relaxation and single point, in our DFT code, 4 runs (179 atoms): 247 to 313 s each on 8 vCPUs (AMD EPYC, AMD EPYC 9755).", "HSE06 relaxation and single point, in our DFT code (179 atoms): 28 s on one H100.", "the whole cell's rough r²SCAN force constants, by finite differences, in our DFT code, 4 runs (179 atoms): 170 to 205 s each on one H200.", "the whole cell's rough r²SCAN force constants, by finite differences, in our DFT code, 3 runs (179 atoms): 186 to 236 s each on one H100.", "single points in HSE06, DD-PBE0, HISS, with the search for lower states, in our DFT code, 6 runs (179 atoms): 38 to 46 s each on one H200.", "HSE06 saddle search and single point, in our DFT code, 3 runs (179 atoms): 28 to 36 s each on one H200.", "HSE06 relaxation and single point, in our DFT code, 3 runs (179 atoms): 20 to 26 s each on one H200.", "single points in r²SCAN, HSE06, DD-PBE0, HISS, with the search for lower states, in our DFT code, 4 runs (179 atoms): 41 to 52 s each on one H100."]}